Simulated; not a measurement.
{"formula": "Fr2NaAsO4", "space_group": "P2_1/m", "property": "effective masses", "method": {"name": "r²SCAN without spin–orbit coupling or phonons, as the bare bands' conductivity masses, averaged over each edge's carriers at 300 K", "program": "The DFT code and BoltzTraP2 26.3.1"}, "notes": ["A carrier's mass is the harmonic mean over directions.", "The distance to the next band is the least at one k-point, among the states within 0.1 eV of the edge.", "Spin–orbit coupling on its heavy atoms can change the masses markedly.", "The remaining notes are on the crystal's structure and ground state.", "Nearly all the compounds of Fr from which the hull is built are copies of like elements' compounds, so a missing competing phase is likelier than usual.", "The gap in r²SCAN is typically 20 to 30% too narrow, by our tests."], "caution": "Some of these results are doubtful; see the notes after them.", "values": {"electron_mass_mₑ": 0.34, "electron_masses_by_direction_mₑ": {"at 13° from [10−1]": 0.33, "across that direction": 0.35}, "electron_density_of_states_mass_mₑ": 0.34, "effective_density_of_conduction_states_at_300_K_per_cm3": 4.9e+18, "conduction_bottom_at": "Γ", "distance_to_the_next_conduction_band_eV": 1.73, "hole_mass_mₑ": 8.0, "hole_masses_by_direction_mₑ": {"along b": 4.1, "at 2° from the normal to the bc plane": 9.6, "at 2° from c": 39}, "hole_density_of_states_mass_mₑ": 16, "effective_density_of_valence_states_at_300_K_per_cm3": 1.6e+21, "valence_top_at": "Γ", "distance_to_the_next_valence_band_eV": 0.0}, "structure": {"cell": {"a": 6.126, "b": 6.232, "c": 8.494, "beta": 92.43}, "sites": [["Fr", "2e", 0.1657, 0.25, 0.1881], ["Fr", "2e", 0.7034, 0.25, 0.4936], ["Na", "2e", 0.6393, 0.25, 0.9778], ["As", "2e", 0.2127, 0.25, 0.7678], ["O", "2e", 0.2024, 0.25, 0.568], ["O", "2e", 0.9543, 0.25, 0.8341], ["O", "4f", 0.3516, 0.0308, 0.8382]], "relaxed_in": "r²SCAN", "starting_structure": "a guess, made by putting other elements into another crystal's structure, with its cell estimated from like compounds, by learned potentials and a fit to DFT's volumes"}, "ground_state": {"method": "r²SCAN", "program": "dft", "energy_above_hull_meV_per_atom": 0, "magnetic_order": "none"}, "notes_on_the_results": {"on_the_method": {"known_error": "We have no test on bands as narrow as its holes', whose masses depend strongly on the functional, and whose real carriers often hop as small polarons, while in our tests the electrons' masses of 12 semiconductors were 8% off HSE06's."}}, "run_times": {"this_property": ["r²SCAN single point with band energies, 6 runs (16 atoms, 36 k-points): from 11 s (bands at 53 k-points) to 48 s (bands at 320 k-points) on 16 vCPUs, summing to 2.9 min.", "BoltzTraP2, band interpolation and Boltzmann transport (16 atoms, 7 bands, 588 irreducible k-points): 23 s on 4 vCPUs (Intel Xeon).", "Together these used 47 vCPU-minutes."]}}